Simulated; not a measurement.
{"formula": "ScRuGa", "space_group": "P-62m", "property": "orbital make-up of the electronic states", "method": {"name": "r²SCAN, with Löwdin's projections of the states", "program": "our DFT code", "known_error": "In our tests on 61 crystals, our DFT code and VASP agreed within 0.05 eV on a centre and 1 point on a share nine times in ten, but another choice of orbitals often changes a share by 10 to 60% of itself, and typically moves a centre by 0.1 eV, or by 0.3 for an early metal's d and 0.7 for a metal's p."}, "notes": ["Our DFT code projects the states on free atoms' orbitals, made orthogonal by Löwdin's method, and our own script averages over energy, so counts and shares are approximate.", "A shell's centre is the mean energy of the middle 80% of its filled states, over all its element's atoms, and its marks are the means around their 10% and 90% points. Its count includes its share of the bonds, so a formally empty shell has one too.", "Energies are from the Fermi level, and states are counted down to −12 eV, or −17 for Sc 3d, Ga 4s and Ga 4p. A shell may have gaps between its marks, so its centre is a mean and needn't be a level. Weight in a distant band can pull a mark far out, and the centre too.", "Densities of states are of both spins, and are converged to about 5%, except beside narrow peaks and in dips. Those at the Fermi level are averaged over about 0.1 eV, so beside a steep edge they take in its tail.", "The rest of the states lies in shells that aren't named, such as most elements' outer s, or in no orbital, as between the atoms. Most metals' empty p shells aren't projected on, so their neighbours' counts and shares take in part of that weight.", "The d shell of Sc is wide enough to take in part of the neighbours' states, so its weight in the filled states and at the Fermi level can be too high."], "caution": "The crystal's structure or ground state is in some doubt; see the notes after the results.", "values": {"filled_shells": {"Sc 3d": {"electrons_per_atom": 1.8, "centre_eV": -1.93, "lower_mark_eV": -5.3, "upper_mark_eV": -0.3}, "Ru 4d": {"electrons_per_atom": 7.4, "centre_eV": -1.97, "lower_mark_eV": -3.7, "upper_mark_eV": -0.8}, "Ga 4s": {"electrons_per_atom": 1.2, "centre_eV": -6.85, "lower_mark_eV": -8.1, "upper_mark_eV": -3.4}, "Ga 4p": {"electrons_per_atom": 2.3, "centre_eV": -2.58, "lower_mark_eV": -4.9, "upper_mark_eV": -0.5}}, "states_at_the_fermi_level_per_eV_per_atom": 0.49, "mean_states_per_eV_per_atom_in_ranges_from_the_fermi_level": {"−1.5 to 0 eV": 0.95, "−0.3 to 0 eV": 0.58, "0 to 0.3 eV": 0.45, "0 to 1.5 eV": 0.51}, "shares_at_the_fermi_level_percent": {"Sc 3d": 40, "Ru 4d": 30, "Ga 4p": 24, "Ga 4s": 1, "the rest": 6}, "states_at_the_fermi_level_per_eV_per_atom_of_its_element": {"Sc 3d": 0.59, "Ru 4d": 0.44, "Ga 4s": 0.013, "Ga 4p": 0.35}}, "structure": {"cell": {"a": 7.125, "c": 3.319}, "sites": [["Sc", "3f", 0.3815, 0, 0], ["Ru", "3g", 0.7339, 0, 0.5], ["Ga", "1a", 0, 0, 0], ["Ga", "2d", "1/3", "2/3", 0.5]], "relaxed_in": "r²SCAN", "starting_structure": "a guess, made by putting other elements into another crystal's structure, and relaxing or resizing it with learned potentials"}, "ground_state": {"method": "r²SCAN", "program": "our DFT code", "energy_above_hull_meV_per_atom": 0, "magnetic_order": "none"}, "notes_on_the_results": {"notes": ["Within 1.5 eV of the Fermi level the density of states, per eV and atom and averaged over about 0.1 eV, is highest (1.71) at −1.30 eV. It stays above half of that from −2.83 to −0.68 eV, which reaches beyond those 1.5 eV. Within 1.5 eV of the Fermi level it is lowest (0.24) at +0.60 eV.", "The remaining notes are on the crystal's structure and ground state.", "Learned potentials relaxed some other structures of this formula and put them higher, and DFT didn't calculate them, so one may still be lower."]}, "run_times": {"this_property": ["Our DFT code, r²SCAN single point with density of states (9 atoms, 396 k-points, 2,420-point k-mesh for the density of states): 12 s on 16 vCPUs (AMD EPYC)."]}}